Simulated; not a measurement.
{"reaction": "MoF6 + Si2H6 → Mo(SiH3)F5 + SiH3F", "what": "Silylation in the gas: F on Mo changes places with SiH3 on the Si of Si2H6.", "about": "One reaction of two uncharged molecules in the gas. The first is a precursor for atomic layer or chemical vapour deposition, a fragment of one or the product of its earlier exchanges, and the other a co-reactant, etchant, by-product or radical that it may meet. Such reactions run where doses overlap, and are only analogues of those on a surface. The reaction was listed by rule, so the same pair may react faster in another way, and its molecules may never have been made. Each is taken as a monomer, though some, such as BH3 and many of Al's, dimerise. Formulas show which atoms are joined, and no multiple bonds.", "method": {"program": "PySCF 2.15.1, in Gaussian basis sets with density fitting. Elements beyond Kr have scalar-relativistic core potentials, and lighter ones no relativity.", "search": "The learned potential OrbMol-v2 searched each molecule's shapes, conformers and spins. It sought the path from random guesses with the bonds half made, and by drawing the free molecules together, and followed each saddle down on both sides. Isomers of one complex are taken to interconvert freely.", "structures": "The lowest few forms of each molecule and the lowest path's saddles were relaxed in ωB97X-D3(BJ), in def2-TZVP with def2-SVP on C and H. So were that path's intermediates, and the reactants' complex and the deepest one where the potential binds them by over 34 kJ/mol, in one whole spin. That functional also gave the harmonic vibrations (by finite differences), the dipoles, the Mayer bond orders and the Hirshfeld charges, whose free atoms are spherical, spin-restricted Hartree–Fock ones.", "energies": "Single points on those structures in def2-TZVPD, with no counterpoise correction. ωB97M-V is the main method, and each molecule has the spin that is lowest in it. Open shells are unrestricted, and so is a singlet saddle, pair's complex or molecule with a partly filled d shell, where ωB97X-D3(BJ) finds that lower. Those states were tested for stability only in that functional, from which the others start. The d⁰ molecules of Cr, Ru and Os were tested too, unless a doubt says otherwise, but are taken as open shells only where all four functionals prefer that by 8 kJ/mol or more, since exact exchange favours it. Other singlet molecules are restricted and untested. r²SCAN has no exact exchange, and usually puts barriers too low. Spin–orbit coupling is left out, but for the levels of free O, OH and halogen atoms, which are from separate first-order PBE0 runs in our DFT code.", "CCSD(T)": "On restricted Hartree–Fock orbitals with a frozen core, in def2-TZVPP, plus MP2's change on going to def2-QZVPP. It isn't extrapolated to a complete basis. Transition metals' outer s and p shells, and the d shells of Ga to Br and In to I, are correlated in these valence bases with no counterpoise correction, which overbinds their saddles and complexes (by up to 26 kJ/mol, or 39%, in a few tests in MP2).", "thermal_terms": "Ideal gases at 1 bar, of rigid rotors with unscaled harmonic vibrations, each in one conformer. The entropy of modes under about 100 cm⁻¹ is damped by Grimme's formula. All the methods share these terms.", "rates": "Transition-state theory from the free reactants over each saddle, with Eckart's tunnelling. That is in series with their meeting, as hard spheres 5 Å across, and with the products' parting, by detailed balance with such a meeting (or for a single product, with its falling apart at kT/h). They're forward rates, in the limit of high pressure, with any complex in a steady state. An error of 10 kJ/mol changes one eightfold at 300 °C. The shared entropies' error can be tenfold too, and isn't in the spread."}, "known_errors": ["Against measurements on small molecules, ωB97M-V missed three of our five marks. Its reaction enthalpies are off by 7 kJ/mol on average (8%) in 27 cases with no transition metal, which passed, and by 20 (24%) in 14 with one, which missed. Its 16 rates of abstraction are off threefold on average, which passed. Its 12 other rates are off twentyfold, and their changes between like cases by 106%, which missed. The worst are its only two of transition metals: Ti(NMe2)4 with NH3 is ten million times too slow, for no known reason, and Fe(CO)4 with H2, which changes spin, 20,000 times too fast. Its 20 activation energies are off by 7 kJ/mol (42%), which missed. In that order CCSD(T), which lacks that Ti case, is off by 6%, 16%, elevenfold, eightfold and 21%. Four more cases have no calculated rate. Nearly all the rates are of silanes and germanes, and none is of Mo, W, Ru, Rh or Ir, nor of an exchange between centres, a silylation, an addition to an oxo or a transfer of O.", "In 47 random cases with a rate, most of them small, a separate search from other random starts gave one over ten times higher in 1 (2%), by 300,000 times, and over ten times lower in 2.", "DFT refines only the potential's lowest saddle for a stage, unless that fails. "], "molecules": {"MoF6": {"spin": "singlet", "reacting_bonds": ["Mo–F 1.82 Å, order 0.97"], "charges_e": ["Mo +1.15"], "dipole_D": 0.0, "symmetry_number": 24}, "Si2H6": {"spin": "singlet", "reacting_bonds": ["Si–Si 2.33 Å, order 0.95"], "charges_e": ["Si +0.20"], "dipole_D": 0.0, "symmetry_number": 6}, "Mo(SiH3)F5": {"spin": "singlet", "reacting_bonds": ["Mo–Si 2.53 Å, order 0.88"], "charges_e": ["Mo +0.95"], "dipole_D": 2.7, "symmetry_number": 1}, "SiH3F": {"spin": "singlet", "reacting_bonds": ["Si–F 1.61 Å, order 1.06"], "charges_e": ["Si +0.43"], "dipole_D": 1.32, "symmetry_number": 3}}, "reaction_enthalpy_at_298_K_kJ_mol": {"ωB97M-V": -60.7, "PW6B95-D3(BJ)": -52.5, "PBE0-D3(BJ)": -33.1, "r²SCAN-D4": -9.0, "CCSD(T)": -60.7, "range": "51.7 kJ/mol, 120% of their mean size", "signs": "agree"}, "of_which_zero_point_kJ_mol": 3.6, "reaction_entropy_at_298_K_J_mol_K": 22.0, "ωB97M-V_reaction_free_energy_at_1_bar_kJ_mol": {"100 °C": -68.7, "200 °C": -70.4, "300 °C": -72.1, "400 °C": -73.6}, "paths": [{"whole_spin": "singlet", "tries": 128, "path": "The lowest found. A lower one may exist.", "stages": [{"imaginary_mode_cm-1": "250i", "enthalpy_over_the_free_reactants_at_298_K_kJ_mol": {"ωB97M-V": 162.0, "PW6B95-D3(BJ)": 143.5, "PBE0-D3(BJ)": 160.0, "r²SCAN-D4": 160.1, "CCSD(T)": 166.7, "range": "23.2 kJ/mol, 15% of their mean size", "signs": "agree"}, "of_which_zero_point_kJ_mol": 11.8, "entropy_at_298_K_J_mol_K": -166.4, "parting": ["Mo–F 1.96 Å, order 0.62", "Si–Si 2.51 Å, order 0.57"], "forming": ["Mo–Si 2.99 Å, order 0.44", "Si–F 2.09 Å, order 0.28"], "other_bonds_between_the_two": ["Mo–Si 3.03 Å, order 0.35"], "charge_on_the_first_reactants_atoms_e": -0.09, "structure_Å": "Mo 0.00 0.00 0.00; F -1.69 0.40 0.61; F 0.95 1.19 -1.01; F -0.94 -0.01 -1.61; F 0.49 1.21 1.27; F 0.20 -1.08 1.62; F 1.34 -1.14 -0.48; Si -1.46 -2.30 1.31; H -2.00 -1.40 2.34; H -2.69 -2.95 0.74; H -0.56 -3.38 1.76; Si -1.16 -2.49 -1.18; H -2.50 -2.14 -1.67; H -1.07 -3.93 -0.79; H -0.10 -2.26 -2.17"}]}], "rates": {"°C": [100, 200, 300, 400], "log10_rate_constant_cm3_per_molecule_and_s": {"ωB97M-V": [-37.8, -32.9, -29.6, -27.3], "PW6B95-D3(BJ)": [-35.2, -30.8, -27.9, -25.9], "PBE0-D3(BJ)": [-37.5, -32.7, -29.4, -27.2], "r²SCAN-D4": [-37.5, -32.7, -29.5, -27.2], "CCSD(T)": [-38.5, -33.4, -30.1, -27.7], "range": [3.3, 2.6, 2.2, 1.8]}, "ωB97M-V_log10_chance_per_collision": [-28.3, -23.4, -20.2, -18.0], "ωB97M-V_limited_at_300_°C_by": "a saddle", "ωB97M-V_tunnelling_factor_at_the_highest_saddle": [1.0, 1.0, 1.0, 1.0]}, "run_times": ["search over shapes, conformers and spins, with the learned potential OrbMol-v2, 4 runs (5 to 10 atoms): 13 to 28 s each on 4 vCPUs (AMD EPYC, Intel Xeon).", "ωB97X-D3(BJ) relaxations and vibrations, and single points in four functionals, in PySCF, 2 runs (7 to 10 atoms): 222 to 725 s each on 8 vCPUs (AMD EPYC, Intel Xeon).", "ωB97X-D3(BJ) relaxations and vibrations, and single points in four functionals, in PySCF, 2 runs (5 to 8 atoms): 30 to 60 s each on 4 vCPUs (AMD EPYC).", "search for a reaction's path, with the learned potential OrbMol-v2, 2 runs (15 atoms): 291 to 353 s each on 16 vCPUs (AMD EPYC, Intel Xeon).", "ωB97X-D3(BJ) saddle search and vibrations, and single points in four functionals, in PySCF (15 atoms): 1,076 s on 16 vCPUs (AMD EPYC).", "CCSD(T) in a triple-zeta basis, and MP2 in that and a quadruple-zeta one, in PySCF (15 atoms): 5,123 s on 32 vCPUs (AMD EPYC).", "CCSD(T) in a triple-zeta basis, and MP2 in that and a quadruple-zeta one, in PySCF, 2 runs (7 to 10 atoms): 585 to 1,616 s each on 16 vCPUs (AMD EPYC).", "CCSD(T) in a triple-zeta basis, and MP2 in that and a quadruple-zeta one, in PySCF, 2 runs (5 to 8 atoms): 18 to 59 s each on 4 vCPUs (AMD EPYC)."]}